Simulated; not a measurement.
{"material": "Pnma Ba₅P₄(010) on I4mm Pb₂ZrTiO₆(110) [perovskite (100)]", "family": "junctions of semiconductors and insulators", "design": {"substrate": "Pb2ZrTiO6", "film": "Ba5P4", "fit": 1}, "method": "Our DFT code. r²SCAN+rVV10 with PAW at 480 eV and a dipole correction, on two stoichiometric slabs that meet at one interface, in vacuum. A metal's slab is about 12 Å thick, and another's about 18 to 22 Å, or less in the densest crystals. The learned potential PET-MAD, with D3, thins the strained film, relaxes each slab's far face, and searches the placings of a few stored endings. It moves a magnetic metal, and some other magnets, only as a whole, and those thin as a usual metal does. For up to three pairs of endings, DFT then relaxes up to 6 Å on each side of the interface, with the rest of the film rigid, and the same atoms of each slab alone. The values are those of the pair with the highest work of separation less the cost of its two cuts, which is the potential's less what the bare slabs gain in DFT. Band edges are the unstrained bulk crystals' in HSE06, plus spin–orbit shifts from r²SCAN in VASP where an element is as heavy as Cu (in a magnet, only with Se, Br, Te or I). They are lined up by the atoms' potentials in each slab's middle, and followed to the interface along any field there. Where a metal's carriers enter r²SCAN's own bands, they are read just behind the relaxed atoms. The crystals were relaxed once beforehand in VASP's r²SCAN+rVV10, and PET-MAD ranked their faces.", "check_against_measurements": {"summary": "The valence offsets were compared with published measurements on 103 pairs, whatever face was measured, and the conduction offsets on 40, many of them derived from measured gaps. They were 0.91 and 0.93 eV off (root mean square). Half of the valence offsets were within 0.38 eV, but 19 missed by over 1 eV, and the worst by 3.9 eV. Sorted afterwards, those with a face that is said to be made neutral by a partly filled plane, or with a warning of a field, did no better than predicting no change, and those with a gap of over 6 eV were about 1.2 eV off. The work and the dipole are unchecked. About a fifth of the library was added after this comparison: most of its magnets, ordered alloys and semimetals, every crystal of over 24 atoms, and those with Pr, Nd or a noble gas.", "properties": {"valence offset": {"bar": "missed, with a mean error in a change of 0.92 eV, against a bar of 0.35 and 1.76 for predicting no change", "least_change_taken_as_resolved": "0.95 eV"}, "conduction offset": {"bar": "missed, with a mean error in a change of 0.70 eV, against a bar of 0.35 and 1.42 for predicting no change", "least_change_taken_as_resolved": "0.95 eV"}}}, "known_limit": "Our DFT code often warns that a k-mesh, which is shifted off Γ, lacks the crystal's symmetry. For 107 bulk crystals with that warning, the HSE06 gaps were within 0.1 eV of VASP's. Its effect on the slabs is untested.", "no_result": "The band edges of bulk Ba₅P₄ couldn't be calculated, so no DFT was run on the interface. The electrons did not reach self-consistency.", "run_times": ["r²SCAN+rVV10 potentials and edges of a bulk crystal in our DFT code, 2 runs (10 to 36 atoms): 7 to 35 s each on 16 vCPUs (AMD EPYC, Intel Xeon).", "HSE06 band edges of a bulk crystal in our DFT code (10 atoms): 39 s on 16 vCPUs (Intel Xeon).", "HSE06 band edges of a bulk crystal in our DFT code (36 atoms): 22 s on 60 vCPUs (AMD EPYC).", "structure search with the learned potential PET-MAD and D3 (154 atoms): 506 s on 16 vCPUs (AMD EPYC)."]}